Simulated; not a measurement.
{"material": "Cmcm CaAg(010) on F-43m SiC(110)", "family": "metals on semiconductors and insulators", "design": {"substrate": "SiC", "film": "CaAg", "fit": 1}, "method": "One abrupt interface between two stoichiometric slabs in vacuum, at 0 K, with the film strained to the substrate. Indices are on the axes of each space group's standard setting. Each crystal was relaxed beforehand in r²SCAN+rVV10 in VASP. The learned potential PET-MAD ranked its faces and endings, and with D3 chose the arrangement, and but for magnetic metals and some other magnets set the film's thinning and inner displacements and each slab's far face, which DFT holds as they are. r²SCAN+rVV10 in our DFT code (PAW, 480 eV, dipole correction) relaxed up to 6 Å on each side of the interface, and the same atoms of each slab alone, for up to three pairs of endings. The values are those of the pair with the highest work of separation less the cost of its two cuts, which is the potential's less what the bare slabs gain in DFT. Band edges are those of the unstrained bulk crystals in HSE06, plus any spin–orbit shift from r²SCAN in VASP, lined up by the atoms' potentials in each slab's middle, and followed to the interface along any field there.", "check_against_measurements": {"summary": "The barriers were compared with published measurements on 249 pairs, whatever face was measured and with a pair's two barriers related by its measured gap, and were 0.45 eV off for electrons and 0.53 for holes (root mean square), with the largest misses on wide gaps. Their differences between two substrates under one metal beat predicting none, though for electrons only narrowly without the gaps of over 5 eV, but those between two metals on one substrate didn't: they were 0.44 eV off against 0.38, though 70% of those measured at 0.2 eV or more had the right sign. The works were compared with those of 62 pairs, mostly from liquid drops on ceramics or glass and then raised by 28% (the median by which the solid metals' calculated surface energies exceed their liquids' measured surface tensions), and were 0.76 J/m² too high on average, most of all on nitrides, SiC and diamond, and their differences were worse than predicting none (1.04 against 0.54 J/m²). The dipole is unchecked. Where two metals' barriers were calculated to differ by 0.65 eV or more, the measured difference was typically a third of that, so a ranking of metals is the calculation's, and may not hold in real contacts. The 25 electron barriers that were calculated at 0.6 eV or less, with 1.5 eV or more for holes, were 0.5 eV too low on average. About a fifth of the library was added after this comparison: most of its magnets, ordered alloys and semimetals, every crystal of over 24 atoms, and those with Pr, Nd or a noble gas. Eleven electron barriers with those metals, seven of them Cr's, were then 0.77 eV off, or 0.43 without Cr on BN, which was 2.2 eV too low. Three more were stopped unfinished.", "properties": {"electron barrier": {"bar": "missed, with an error in a change of substrate of 0.63 eV, against a bar of 0.40 and 1.31 for predicting no change", "least_change_taken_as_resolved": "0.65 eV"}, "hole barrier": {"bar": "missed, with an error in a change of substrate of 0.80 eV, against a bar of 0.40 and 1.71 for predicting no change", "least_change_taken_as_resolved": "0.8 eV"}}, "failed": {"a barrier's change between two metals on one substrate": "an error of 0.44 eV, against a bar of 0.40 and 0.38 for predicting no change", "work of separation": "an error in a change of 1.04 J/m², against a bar of 0.45 and 0.54 for predicting no change"}}, "known_limit": "Against measurements of liquid metals on crystals with a gap, this method's works of separation did worse than predicting no change. They are those of ideal, clean faces, and can be many times the measured ones, above all on diamond, SiC and nitrides. Our DFT code often warns that a k-mesh, which is shifted off Γ, lacks the crystal's symmetry. For 107 bulk crystals with that warning, the HSE06 gaps were within 0.1 eV of VASP's. Its effect on the slabs is untested.", "warnings": ["Nothing tests how far the two crystals would react in time, or whether this interface could be grown. Other faces, endings or oxygen contents can give very different values."], "caution": "Some of these results are doubtful; see the notes after them.", "substrate": {"formula": "SiC", "space_group": "F-43m", "lattice_lengths_A": [4.35, 4.35, 4.35], "face": "(110)", "cells_in_the_ending": 1, "outer_planes_before_relaxing": "SiC, SiC at 1.5 Å", "on_the_relaxed_bare_face": "each element's outermost atom lies at a depth of 0.0 Å for C and 0.2 Å for Si", "hse06_gap_eV": 2.22, "r2scan_rvv10_gap_without_spin_orbit_coupling_eV": 1.68, "spin_orbit_coupling_included": false, "bare_ionisation_energy_eV": 6.71, "bare_electron_affinity_eV": 4.49}, "film": {"formula": "CaAg", "space_group": "Cmcm", "lattice_lengths_A": [3.979, 11.276, 4.695], "face": "(010)", "cells_in_the_ending": 1, "outer_planes_before_relaxing": "Ca, Ag at 0.8 Å, Ag at 2.4 Å", "on_the_relaxed_bare_face": "each element's outermost atom lies at a depth of 0.0 Å for Ca and 0.8 Å for Ag", "note": "The lattice lengths are the unstrained crystal's, and the bare levels the strained film's.", "bare_work_function_eV": 2.76}, "fit": "5 cells of CaAg(010) on 7 of SiC(110), with [201] along [1-1-4], in 93.7 Å² and 228 atoms; the film is strained by +1.7% and −1.4% in the plane and +0.1% along its normal", "values": {"electron_barrier_eV": 0.82, "hole_barrier_eV": 1.41, "work_of_separation_J_per_m2": 1.86, "shortest_distance_across_A": 2.32, "interface_dipole_eV": -2.55}, "standard_errors": {}, "definitions": {"electron_barrier_eV": "The substrate's conduction edge less the Fermi level.", "hole_barrier_eV": "The Fermi level less the substrate's valence edge.", "work_of_separation_J_per_m2": "The energy to part the interface into two relaxed slabs, with the film still strained.", "shortest_distance_across_A": "The shortest distance between an atom of the substrate and one of the film.", "interface_dipole_eV": "How far joining raises the film's levels against the substrate's, from where a common vacuum level puts them."}, "search": ["the learned potential PET-MAD, with D3's dispersion, relaxed 32 placings, and has a work of separation of 1.92 J/m² for this one", "SiC ends, before relaxing and in one cell of its face, in SiC, SiC at 1.5 Å", "CaAg ends, before relaxing and in one cell of its face, in Ca, Ag at 0.8 Å, Ag at 2.4 Å"], "other_endings": [], "bonding": "shortest distance across 2.32 Å (Ca–C, the film's atom first); contacts within 1.17 times their covalent radii and 0.7 Å of both atoms' shortest: Ca–C 5.3 per nm² at 2.32–2.67 Å, Ag–C 4.3 per nm² at 2.33–2.55 Å, Ag–Si 6.4 per nm² at 2.75–2.97 Å, Ca–Si 7.5 per nm² at 2.90–3.08 Å", "structure": {"cell_A": [[3.076, 8.701, 0.0], [-9.228, 4.35, 0.0], [0.0, 0.0, 48.0]], "symbols": "Si C Si C Si C Si C Si C Si C Si C Si C Si C Si C Si C Si C Si C Si C Si C Si C Si C Si C Si C Si C Si C Si C Si C Si C Si C Si C Si C Si C Si C Si C Si C Si C Si C Si C Si C Si C Si C Si C Si C Si C Si C Si C Si C Si C Si C Si C Si C Si C Si C Si C Si C Si C Si C Si C Si C Si C Si C Si C Si C Si C Si C Si C Si C Si C Si C Si C Si C Si C Si C Si C Si C Si C Si C Si C Si C Si C Si C Si C Si C Si C Si C Si C Si C Si C Ca Ag Ag Ca Ca Ag Ag Ca Ca Ag Ag Ca Ca Ag Ag Ca Ca Ag Ag Ca Ca Ag Ag Ca Ca Ag Ag Ca Ca Ag Ag Ca Ca Ag Ag Ca Ca Ag Ag Ca Ca Ag Ag Ca Ca Ag Ag Ca Ca Ag Ag Ca Ca Ag Ag Ca Ca Ag Ag Ca", "substrate_atoms": 168, "positions_from_the_learned_potential_A": [[-4.62, 6.3, 7.68], [-6.15, 5.48, 7.44], [-6.15, 4.35, 8.91], [-4.62, 7.64, 8.95], [-4.62, 6.52, 10.52], [-6.15, 5.43, 10.49], [-6.15, 4.35, 12.03], [-4.62, 7.62, 12.04], [-4.61, 6.53, 13.57], [-6.15, 5.44, 13.57], [-6.15, 4.35, 15.11], [-4.61, 7.61, 15.11], [-4.61, 6.53, 16.65], [-6.15, 5.44, 16.65], [-6.15, 4.35, 18.19], [-4.61, 7.61, 18.19], [-4.62, 6.52, 19.71], [-6.16, 5.44, 19.72], [-6.15, 4.34, 21.25], [-4.61, 7.6, 21.24], [-4.61, 6.52, 22.81], [-6.14, 5.43, 22.79], [-6.08, 4.24, 24.26], [-4.62, 7.64, 24.24], [-4.62, 10.65, 7.68], [-6.15, 9.83, 7.44], [-6.15, 8.7, 8.91], [-4.62, 11.99, 8.95], [-4.62, 10.87, 10.52], [-6.15, 9.79, 10.49], [-6.15, 8.7, 12.03], [-4.62, 11.97, 12.04], [-4.61, 10.88, 13.57], [-6.15, 9.79, 13.57], [-6.15, 8.7, 15.11], [-4.61, 11.96, 15.11], [-4.61, 10.88, 16.65], [-6.15, 9.79, 16.65], [-6.15, 8.7, 18.19], [-4.61, 11.96, 18.19], [-4.62, 10.88, 19.73], [-6.15, 9.79, 19.72], [-6.14, 8.69, 21.26], [-4.62, 11.97, 21.26], [-4.63, 10.91, 22.83], [-6.15, 9.8, 22.8], [-6.15, 8.61, 24.26], [-4.64, 12.05, 24.37], [-1.54, 6.3, 7.68], [-3.08, 5.48, 7.44], [-3.08, 4.35, 8.91], [-1.54, 7.64, 8.95], [-1.54, 6.52, 10.52], [-3.08, 5.43, 10.49], [-3.08, 4.35, 12.03], [-1.54, 7.62, 12.04], [-1.54, 6.53, 13.57], [-3.08, 5.44, 13.57], [-3.08, 4.35, 15.11], [-1.54, 7.61, 15.11], [-1.54, 6.53, 16.65], [-3.08, 5.44, 16.65], [-3.08, 4.35, 18.19], [-1.54, 7.61, 18.19], [-1.54, 6.53, 19.74], [-3.08, 5.44, 19.72], [-3.07, 4.36, 21.26], [-1.54, 7.61, 21.29], [-1.54, 6.53, 22.89], [-3.07, 5.45, 22.82], [-3.13, 4.25, 24.27], [-1.56, 7.72, 24.38], [-1.54, 10.65, 7.68], [-3.08, 9.83, 7.44], [-3.08, 8.7, 8.91], [-4.62, 3.29, 8.95], [-1.54, 10.87, 10.52], [-3.08, 9.79, 10.49], [-3.08, 8.7, 12.03], [-4.62, 3.27, 12.04], [-4.61, 2.18, 13.57], [-3.08, 9.79, 13.57], [-3.08, 8.7, 15.11], [-4.61, 3.26, 15.11], [-4.61, 2.18, 16.65], [-3.08, 9.79, 16.65], [-3.08, 8.7, 18.19], [-4.61, 3.26, 18.19], [-4.61, 2.17, 19.71], [-3.07, 9.79, 19.72], [-3.08, 8.7, 21.25], [-4.61, 3.27, 21.24], [-1.53, 10.86, 22.76], [-3.09, 9.83, 22.75], [-3.14, 8.68, 24.22], [-4.61, 3.19, 24.25], [-7.69, 6.3, 7.68], [-0.0, 1.13, 7.44], [-0.0, 0.0, 8.91], [-7.69, 7.64, 8.95], [-7.69, 6.52, 10.52], [-0.0, 1.08, 10.49], [-0.0, 0.0, 12.03], [-7.69, 7.62, 12.04], [-7.69, 6.53, 13.57], [0.0, 1.09, 13.57], [-9.23, 4.35, 15.11], [-7.69, 7.61, 15.11], [-7.69, 6.53, 16.65], [0.0, 1.09, 16.65], [-9.23, 4.35, 18.19], [-7.69, 7.61, 18.19], [-7.69, 6.53, 19.73], [-0.0, 1.1, 19.71], [3.07, 8.7, 21.24], [-7.69, 7.61, 21.27], [-7.67, 6.5, 22.82], [-0.01, 1.12, 22.77], [2.99, 8.62, 24.19], [-7.66, 7.55, 24.34], [1.53, 6.3, 7.68], [-0.0, 5.48, 7.44], [-0.0, 4.35, 8.91], [1.54, 7.64, 8.95], [1.54, 6.52, 10.52], [-0.0, 5.43, 10.49], [-0.0, 4.35, 12.03], [1.54, 7.62, 12.04], [1.54, 6.53, 13.57], [0.0, 5.44, 13.57], [0.0, 4.35, 15.11], [1.54, 7.61, 15.11], [1.54, 6.53, 16.65], [0.0, 5.44, 16.65], [0.0, 4.35, 18.19], [1.54, 7.61, 18.19], [1.54, 6.52, 19.71], [-0.0, 5.44, 19.72], [-0.0, 4.34, 21.26], [1.54, 7.6, 21.22], [1.53, 6.5, 22.76], [-0.01, 5.43, 22.81], [0.07, 4.24, 24.27], [1.52, 7.59, 24.19], [-1.54, 1.95, 7.68], [-0.0, 9.83, 7.44], [-0.0, 8.7, 8.91], [-1.54, 3.29, 8.95], [-1.54, 2.17, 10.52], [-0.0, 9.79, 10.49], [-0.0, 8.7, 12.03], [-1.54, 3.27, 12.04], [-1.54, 2.18, 13.57], [0.0, 9.79, 13.57], [0.0, 8.7, 15.11], [-1.54, 3.26, 15.11], [-1.54, 2.18, 16.65], [0.0, 9.79, 16.65], [0.0, 8.7, 18.19], [-1.54, 3.26, 18.19], [-1.54, 2.18, 19.73], [-0.0, 9.79, 19.72], [0.01, 8.69, 21.25], [-1.54, 3.27, 21.27], [-1.54, 2.21, 22.83], [0.01, 9.81, 22.77], [0.04, 8.64, 24.24], [-1.53, 3.29, 24.4], [-3.01, 6.14, 40.56], [-3.01, 9.18, 39.79], [-1.47, 7.45, 38.16], [-4.55, 7.88, 37.41], [-1.47, 7.45, 35.0], [-4.55, 7.88, 34.22], [0.06, 8.75, 32.57], [-3.01, 9.19, 31.8], [-3.0, 6.11, 29.44], [-2.98, 9.18, 28.64], [-1.39, 7.39, 26.71], [-1.54, 10.44, 26.23], [-6.09, 9.62, 40.56], [-6.09, 12.67, 39.79], [-4.55, 10.93, 38.16], [1.6, 7.01, 37.41], [-4.55, 10.93, 35.0], [1.6, 7.01, 34.22], [-6.09, 3.53, 32.57], [-6.09, 12.67, 31.8], [-6.02, 9.63, 29.3], [-6.08, 12.81, 28.68], [-4.62, 10.49, 26.08], [-7.73, 5.61, 26.25], [0.07, 8.75, 40.56], [-3.01, 3.09, 39.79], [-1.47, 1.36, 38.16], [-1.47, 10.49, 37.41], [-1.47, 1.36, 35.0], [-1.47, 10.49, 34.22], [0.06, 2.66, 32.57], [-3.01, 3.1, 31.8], [0.07, 8.77, 29.33], [-3.18, 3.04, 28.7], [-1.57, 1.37, 26.06], [-1.49, 4.35, 26.69], [-6.09, 3.53, 40.56], [-6.09, 6.57, 39.79], [-4.55, 4.84, 38.16], [-7.63, 5.27, 37.41], [-4.55, 4.84, 35.0], [-7.63, 5.27, 34.22], [-3.01, 6.14, 32.57], [-6.09, 6.58, 31.8], [-6.18, 3.51, 29.3], [-6.2, 6.52, 28.73], [-4.65, 4.69, 26.63], [-4.43, 7.53, 26.56], [0.07, 2.66, 40.56], [0.07, 5.7, 39.79], [-7.62, 8.32, 38.16], [-1.47, 4.4, 37.41], [-7.63, 8.32, 35.0], [-1.47, 4.4, 34.22], [-6.09, 9.62, 32.57], [0.06, 5.71, 31.8], [0.04, 2.71, 29.43], [0.12, 5.76, 28.72], [-7.51, 8.54, 26.73], [1.69, 7.07, 26.44]], "relaxed_positions_A": [[-4.62, 6.3, 7.68], [-6.15, 5.48, 7.44], [-6.15, 4.35, 8.91], [-4.62, 7.64, 8.95], [-4.62, 6.52, 10.52], [-6.15, 5.43, 10.49], [-6.15, 4.35, 12.03], [-4.62, 7.62, 12.04], [-4.61, 6.53, 13.57], [-6.15, 5.44, 13.57], [-6.15, 4.35, 15.11], [-4.61, 7.61, 15.11], [-4.61, 6.53, 16.65], [-6.15, 5.44, 16.65], [-6.15, 4.35, 18.19], [-4.61, 7.61, 18.19], [-4.61, 6.53, 19.72], [-6.15, 5.44, 19.72], [-6.15, 4.34, 21.26], [-4.61, 7.6, 21.26], [-4.62, 6.52, 22.82], [-6.14, 5.43, 22.81], [-6.1, 4.21, 24.26], [-4.62, 7.63, 24.28], [-4.62, 10.65, 7.68], [-6.15, 9.83, 7.44], [-6.15, 8.7, 8.91], [-4.62, 11.99, 8.95], [-4.62, 10.87, 10.52], [-6.15, 9.79, 10.49], [-6.15, 8.7, 12.03], [-4.62, 11.97, 12.04], [-4.61, 10.88, 13.57], [-6.15, 9.79, 13.57], [-6.15, 8.7, 15.11], [-4.61, 11.96, 15.11], [-4.61, 10.88, 16.65], [-6.15, 9.79, 16.65], [-6.15, 8.7, 18.19], [-4.61, 11.96, 18.19], [-4.62, 10.88, 19.73], [-6.15, 9.79, 19.73], [-6.14, 8.69, 21.27], [-4.62, 11.97, 21.27], [-4.63, 10.91, 22.84], [-6.15, 9.8, 22.81], [-6.15, 8.61, 24.27], [-4.63, 12.02, 24.39], [-1.54, 6.3, 7.68], [-3.08, 5.48, 7.44], [-3.08, 4.35, 8.91], [-1.54, 7.64, 8.95], [-1.54, 6.52, 10.52], [-3.08, 5.43, 10.49], [-3.08, 4.35, 12.03], [-1.54, 7.62, 12.04], [-1.54, 6.53, 13.57], [-3.08, 5.44, 13.57], [-3.08, 4.35, 15.11], [-1.54, 7.61, 15.11], [-1.54, 6.53, 16.65], [-3.08, 5.44, 16.65], [-3.08, 4.35, 18.19], [-1.54, 7.61, 18.19], [-1.54, 6.53, 19.74], [-3.07, 5.44, 19.73], [-3.07, 4.36, 21.27], [-1.54, 7.61, 21.3], [-1.54, 6.54, 22.88], [-3.07, 5.45, 22.83], [-3.12, 4.24, 24.27], [-1.54, 7.71, 24.38], [-1.54, 10.65, 7.68], [-3.08, 9.83, 7.44], [-3.08, 8.7, 8.91], [-4.62, 3.29, 8.95], [-1.54, 10.87, 10.52], [-3.08, 9.79, 10.49], [-3.08, 8.7, 12.03], [-4.62, 3.27, 12.04], [-4.61, 2.18, 13.57], [-3.08, 9.79, 13.57], [-3.08, 8.7, 15.11], [-4.61, 3.26, 15.11], [-4.61, 2.18, 16.65], [-3.08, 9.79, 16.65], [-3.08, 8.7, 18.19], [-4.61, 3.26, 18.19], [-4.61, 2.18, 19.72], [-3.08, 9.79, 19.72], [-3.08, 8.7, 21.26], [-4.61, 3.27, 21.25], [-1.53, 10.86, 22.78], [-3.09, 9.83, 22.78], [-3.12, 8.64, 24.22], [-4.61, 3.21, 24.29], [-7.69, 6.3, 7.68], [-0.0, 1.13, 7.44], [-0.0, 0.0, 8.91], [-7.69, 7.64, 8.95], [-7.69, 6.52, 10.52], [-0.0, 1.08, 10.49], [-0.0, 0.0, 12.03], [-7.69, 7.62, 12.04], [-7.69, 6.53, 13.57], [0.0, 1.09, 13.57], [-9.23, 4.35, 15.11], [-7.69, 7.61, 15.11], [-7.69, 6.53, 16.65], [0.0, 1.09, 16.65], [-9.23, 4.35, 18.19], [-7.69, 7.61, 18.19], [-7.69, 6.53, 19.73], [-0.0, 1.09, 19.72], [3.07, 8.7, 21.25], [-7.69, 7.61, 21.28], [-7.68, 6.51, 22.82], [-0.01, 1.12, 22.79], [3.0, 8.59, 24.21], [-7.66, 7.57, 24.35], [1.53, 6.3, 7.68], [-0.0, 5.48, 7.44], [-0.0, 4.35, 8.91], [1.54, 7.64, 8.95], [1.54, 6.52, 10.52], [-0.0, 5.43, 10.49], [-0.0, 4.35, 12.03], [1.54, 7.62, 12.04], [1.54, 6.53, 13.57], [0.0, 5.44, 13.57], [0.0, 4.35, 15.11], [1.54, 7.61, 15.11], [1.54, 6.53, 16.65], [0.0, 5.44, 16.65], [0.0, 4.35, 18.19], [1.54, 7.61, 18.19], [1.54, 6.52, 19.72], [0.0, 5.44, 19.73], [-0.0, 4.34, 21.26], [1.54, 7.6, 21.24], [1.53, 6.5, 22.77], [-0.01, 5.44, 22.82], [0.06, 4.22, 24.24], [1.52, 7.58, 24.22], [-1.54, 1.95, 7.68], [-0.0, 9.83, 7.44], [-0.0, 8.7, 8.91], [-1.54, 3.29, 8.95], [-1.54, 2.17, 10.52], [-0.0, 9.79, 10.49], [-0.0, 8.7, 12.03], [-1.54, 3.27, 12.04], [-1.54, 2.18, 13.57], [0.0, 9.79, 13.57], [0.0, 8.7, 15.11], [-1.54, 3.26, 15.11], [-1.54, 2.18, 16.65], [0.0, 9.79, 16.65], [0.0, 8.7, 18.19], [-1.54, 3.26, 18.19], [-1.54, 2.18, 19.73], [-0.0, 9.79, 19.72], [0.01, 8.7, 21.26], [-1.54, 3.27, 21.27], [-1.54, 2.21, 22.84], [0.01, 9.81, 22.79], [0.05, 8.63, 24.27], [-1.53, 3.28, 24.41], [-3.01, 6.13, 40.57], [-3.0, 9.17, 39.79], [-1.46, 7.43, 38.17], [-4.55, 7.87, 37.41], [-1.47, 7.43, 35.01], [-4.55, 7.87, 34.23], [0.07, 8.74, 32.58], [-3.01, 9.17, 31.8], [-2.99, 6.09, 29.42], [-2.96, 9.18, 28.63], [-1.42, 7.28, 26.66], [-1.54, 10.39, 26.21], [-6.08, 9.61, 40.57], [-6.08, 12.65, 39.79], [-4.54, 10.91, 38.17], [1.61, 7.0, 37.41], [-4.55, 10.91, 35.01], [1.61, 7.0, 34.23], [-6.08, 3.52, 32.58], [-6.08, 12.66, 31.8], [-6.04, 9.6, 29.26], [-6.04, 12.84, 28.64], [-4.61, 10.54, 26.19], [-7.74, 5.65, 26.2], [0.07, 8.74, 40.57], [-3.0, 3.08, 39.79], [-1.46, 1.34, 38.17], [-1.47, 10.48, 37.41], [-1.47, 1.34, 35.01], [-1.47, 10.48, 34.23], [0.07, 2.65, 32.58], [-3.01, 3.08, 31.8], [0.06, 8.75, 29.3], [-3.2, 3.0, 28.69], [-1.57, 1.37, 26.1], [-1.49, 4.28, 26.69], [-6.08, 3.52, 40.57], [-6.08, 6.56, 39.79], [-4.54, 4.82, 38.17], [-7.62, 5.26, 37.41], [-4.55, 4.82, 35.01], [-7.62, 5.26, 34.23], [-3.01, 6.13, 32.58], [-6.08, 6.56, 31.8], [-6.18, 3.49, 29.26], [-6.24, 6.47, 28.72], [-4.64, 4.68, 26.59], [-4.47, 7.55, 26.6], [0.07, 2.65, 40.57], [0.07, 5.69, 39.79], [-7.62, 8.3, 38.17], [-1.47, 4.39, 37.41], [-7.62, 8.3, 35.01], [-1.47, 4.39, 34.23], [-6.08, 9.61, 32.58], [0.07, 5.69, 31.8], [0.04, 2.72, 29.43], [0.11, 5.75, 28.72], [-7.5, 8.57, 26.7], [1.66, 7.08, 26.47]], "largest_force_eV_per_A": 0.042}, "notes_on_the_results": {"warnings": ["Alone, the slab of SiC has states deep in its gap, as a face that isn't fully reconstructed does. Its bare levels, the dipole and the work may therefore be far from a real surface's, and so may the line-up where the crystals hardly bond."]}, "run_times": ["structure search with the learned potential PET-MAD and D3 (228 atoms): 723 s on 16 vCPUs (AMD EPYC).", "r²SCAN+rVV10 potentials and edges of a bulk crystal in our DFT code (2 atoms): 6 s on 16 vCPUs (Intel Xeon).", "HSE06 band edges of a bulk crystal in our DFT code (2 atoms): 8 s on 16 vCPUs (Intel Xeon).", "r²SCAN+rVV10 relaxation of a slab in our DFT code, 2 runs (168 to 228 atoms): 70 to 452 s each on 16 vCPUs (AMD EPYC).", "r²SCAN+rVV10 single point of a slab in our DFT code (228 atoms): 438 s on 60 vCPUs (Intel Xeon).", "r²SCAN+rVV10 single point of a slab in our DFT code (168 atoms): 136 s on 16 vCPUs (AMD EPYC).", "r²SCAN+rVV10 relaxation of a slab in our DFT code (60 atoms): 121 s on 16 vCPUs (AMD EPYC).", "r²SCAN+rVV10 single point of a slab in our DFT code (60 atoms): 207 s on 16 vCPUs (AMD EPYC)."]}